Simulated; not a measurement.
{"material": "P6₃/mmc Cr₂AlC(10-10) on C2/c Ba₂ZnO₃(010)", "family": "metals on semiconductors and insulators", "design": {"substrate": "Ba2ZnO3", "film": "Cr2AlC", "fit": 1}, "method": "One abrupt interface between two stoichiometric slabs in vacuum, at 0 K, with the film strained to the substrate. Indices are on the axes of each space group's standard setting. Each crystal was relaxed beforehand in r²SCAN+rVV10 in VASP. The learned potential PET-MAD ranked its faces and endings, and with D3 chose the arrangement, and but for magnetic metals and some other magnets set the film's thinning and inner displacements and each slab's far face, which DFT holds as they are. r²SCAN+rVV10 in our DFT code (PAW, 480 eV, dipole correction) relaxed up to 6 Å on each side of the interface, and the same atoms of each slab alone, for up to three pairs of endings. The values are those of the pair with the highest work of separation less the cost of its two cuts, which is the potential's less what the bare slabs gain in DFT. Band edges are those of the unstrained bulk crystals in HSE06, plus any spin–orbit shift from r²SCAN in VASP, lined up by the atoms' potentials in each slab's middle, and followed to the interface along any field there.", "check_against_measurements": {"summary": "The barriers were compared with published measurements on 249 pairs, whatever face was measured and with a pair's two barriers related by its measured gap, and were 0.45 eV off for electrons and 0.53 for holes (root mean square), with the largest misses on wide gaps. Their differences between two substrates under one metal beat predicting none, though for electrons only narrowly without the gaps of over 5 eV, but those between two metals on one substrate didn't: they were 0.44 eV off against 0.38, though 70% of those measured at 0.2 eV or more had the right sign. The works were compared with those of 62 pairs, mostly from liquid drops on ceramics or glass and then raised by 28% (the median by which the solid metals' calculated surface energies exceed their liquids' measured surface tensions), and were 0.76 J/m² too high on average, most of all on nitrides, SiC and diamond, and their differences were worse than predicting none (1.04 against 0.54 J/m²). The dipole is unchecked. Where two metals' barriers were calculated to differ by 0.65 eV or more, the measured difference was typically a third of that, so a ranking of metals is the calculation's, and may not hold in real contacts. The 25 electron barriers that were calculated at 0.6 eV or less, with 1.5 eV or more for holes, were 0.5 eV too low on average. About a fifth of the library was added after this comparison: most of its magnets, ordered alloys and semimetals, every crystal of over 24 atoms, and those with Pr, Nd or a noble gas. Eleven electron barriers with those metals, seven of them Cr's, were then 0.77 eV off, or 0.43 without Cr on BN, which was 2.2 eV too low. Three more were stopped unfinished.", "properties": {"electron barrier": {"bar": "missed, with an error in a change of substrate of 0.63 eV, against a bar of 0.40 and 1.31 for predicting no change", "least_change_taken_as_resolved": "0.65 eV"}, "hole barrier": {"bar": "missed, with an error in a change of substrate of 0.80 eV, against a bar of 0.40 and 1.71 for predicting no change", "least_change_taken_as_resolved": "0.8 eV"}}, "failed": {"a barrier's change between two metals on one substrate": "an error of 0.44 eV, against a bar of 0.40 and 0.38 for predicting no change", "work of separation": "an error in a change of 1.04 J/m², against a bar of 0.45 and 0.54 for predicting no change"}}, "known_limit": "Against measurements of liquid metals on crystals with a gap, this method's works of separation did worse than predicting no change. They are those of ideal, clean faces, and can be many times the measured ones, above all on diamond, SiC and nitrides. Our DFT code often warns that a k-mesh, which is shifted off Γ, lacks the crystal's symmetry. For 107 bulk crystals with that warning, the HSE06 gaps were within 0.1 eV of VASP's. Its effect on the slabs is untested.", "warnings": ["Cr₂AlC is taken to have no magnetic order, and so has no spin here, whether or not r²SCAN would give it a moment.", "Nothing tests how far the two crystals would react in time, or whether this interface could be grown. Other faces, endings or oxygen contents can give very different values."], "caution": "Some of these results are doubtful; see the notes after them.", "substrate": {"formula": "Ba2ZnO3", "space_group": "C2/c", "lattice_lengths_A": [5.803, 11.328, 12.557], "face": "(010)", "cells_in_the_ending": 1, "outer_planes_before_relaxing": "Ba₂, O₂ at 0.4 Å, Ba₂O₃ at 1.2 Å, Zn₄O₂ at 2.3 Å", "on_the_relaxed_bare_face": "each element's outermost atom lies at a depth of 0.0 Å for Ba, 0.3 Å for O and 2.2 Å for Zn", "hse06_gap_eV": 4.47, "r2scan_rvv10_gap_without_spin_orbit_coupling_eV": 3.44, "spin_orbit_coupling_included": true, "bare_ionisation_energy_eV": 3.57, "bare_electron_affinity_eV": -0.9}, "film": {"formula": "Cr2AlC", "space_group": "P6_3/mmc", "lattice_lengths_A": [2.824, 2.824, 12.603], "face": "(10-10)", "cells_in_the_ending": 1, "outer_planes_before_relaxing": "Al, Cr₂ at 0.8 Å, C₂ at 1.6 Å, Cr₂Al at 2.4 Å", "on_the_relaxed_bare_face": "each element's outermost atom lies at a depth of 0.0 Å for Al, 0.9 Å for Cr and 1.4 Å for C", "note": "The lattice lengths are the unstrained crystal's, and the bare levels the strained film's.", "bare_work_function_eV": 4.43}, "fit": "2 cells of Cr₂AlC(10-10) on 1 of Ba₂ZnO₃(010), with [1-210] along [100], in 72.7 Å² and 176 atoms; the film is strained by +4.6% and −2.3% in the plane and +0.2% along its normal", "values": {"electron_barrier_eV": 1.44, "hole_barrier_eV": 3.03, "work_of_separation_J_per_m2": 1.3, "shortest_distance_across_A": 1.81, "interface_dipole_eV": 3.9}, "standard_errors": {"electron_barrier_eV": 0.06, "hole_barrier_eV": 0.06, "interface_dipole_eV": 0.06}, "definitions": {"electron_barrier_eV": "The substrate's conduction edge less the Fermi level.", "hole_barrier_eV": "The Fermi level less the substrate's valence edge.", "work_of_separation_J_per_m2": "The energy to part the interface into two relaxed slabs, with the film still strained.", "shortest_distance_across_A": "The shortest distance between an atom of the substrate and one of the film.", "interface_dipole_eV": "How far joining raises the film's levels against the substrate's, from where a common vacuum level puts them.", "standard_errors": "Rough allowances for tied endings, a field in a slab, charge in r²SCAN's bands or a semimetal's gap on the k-mesh. They aren't statistical, and leave out the method's own error."}, "search": ["the learned potential PET-MAD, with D3's dispersion, relaxed 32 placings, and has a work of separation of 1.32 J/m² for this one", "Ba₂ZnO₃ ends, before relaxing and in one cell of its face, in Ba₂, O₂ at 0.4 Å, Ba₂O₃ at 1.2 Å, Zn₄O₂ at 2.3 Å", "Cr₂AlC ends, before relaxing and in one cell of its face, in Al, Cr₂ at 0.8 Å, C₂ at 1.6 Å, Cr₂Al at 2.4 Å"], "other_endings": [], "bonding": "shortest distance across 1.81 Å (Al–O, the film's atom first); contacts within 1.17 times their covalent radii and 0.7 Å of both atoms' shortest: Al–O 2.7 per nm² at 1.81–1.85 Å, Cr–Ba 5.5 per nm² at 2.77–3.16 Å, C–Ba 5.5 per nm² at 3.11–3.23 Å", "structure": {"cell_A": [[5.803, 0.0, 0.0], [0.759, 12.534, 0.0], [0.0, 0.0, 48.0]], "symbols": "Ba Ba O O Ba Ba O O O O Zn Zn Zn Zn O O O O Ba Ba O O Ba Ba Ba Ba O O Ba Ba O O O O Zn Zn Zn Zn O O O O Ba Ba O O Ba Ba Ba Ba O O Ba Ba O O O O Zn Zn Zn Zn O O O O Ba Ba O O Ba Ba Ba Ba O O Ba Ba O O O O Zn Zn Zn Zn O O O O Ba Ba O O Ba Ba Al Cr Cr C C Cr Cr Al Cr Cr Al C C Cr Cr Al Cr Cr Al C C Cr Cr Al Cr Cr Al C C Cr Cr Al Cr Cr Al C C Cr Cr Al Al Cr Cr C C Cr Cr Al Cr Cr Al C C Cr Cr Al Cr Cr Al C C Cr Cr Al Cr Cr Al C C Cr Cr Al Cr Cr Al C C Cr Cr Al", "substrate_atoms": 96, "positions_from_the_learned_potential_A": [[4.8, 8.13, 6.62], [2.13, 10.67, 6.62], [5.46, 10.81, 6.94], [1.47, 7.99, 6.94], [4.39, 0.98, 7.58], [1.78, 5.28, 7.58], [4.56, 5.95, 7.79], [1.62, 0.32, 7.79], [5.99, 3.13, 8.02], [3.47, 9.4, 8.75], [5.12, 10.5, 8.85], [1.83, 8.3, 8.85], [1.49, 1.99, 8.83], [4.68, 4.27, 8.83], [3.09, 3.13, 8.87], [0.57, 9.4, 9.96], [1.91, 6.65, 9.89], [5.03, 12.15, 9.89], [2.2, 11.62, 10.09], [4.74, 7.18, 10.09], [1.23, 1.63, 10.81], [4.94, 4.63, 10.81], [1.79, 4.32, 11.14], [4.4, 1.94, 11.14], [1.84, 8.18, 12.2], [5.1, 10.62, 12.2], [2.5, 10.87, 12.59], [4.44, 7.93, 12.59], [1.46, 0.94, 13.35], [4.72, 5.32, 13.35], [1.68, 5.84, 13.41], [4.51, 0.43, 13.41], [3.09, 3.13, 13.45], [0.57, 9.4, 14.5], [2.21, 10.49, 14.51], [4.73, 8.31, 14.51], [4.35, 2.05, 14.55], [1.83, 4.22, 14.55], [5.99, 3.13, 14.56], [3.47, 9.4, 15.61], [4.89, 6.7, 15.65], [2.06, 12.1, 15.65], [5.1, 11.59, 15.71], [1.84, 7.21, 15.71], [4.06, 1.67, 16.47], [2.12, 4.6, 16.47], [4.72, 4.35, 16.86], [1.46, 1.91, 16.86], [4.74, 8.18, 17.87], [2.2, 10.62, 17.87], [5.4, 10.87, 18.26], [1.54, 7.93, 18.26], [4.36, 0.94, 19.02], [1.82, 5.32, 19.02], [4.58, 5.84, 19.08], [1.61, 0.43, 19.08], [5.99, 3.13, 19.12], [3.47, 9.4, 20.16], [5.11, 10.49, 20.17], [1.83, 8.31, 20.17], [1.45, 2.05, 20.22], [4.73, 4.22, 20.22], [3.09, 3.13, 20.23], [0.57, 9.4, 21.27], [1.98, 6.7, 21.31], [4.96, 12.1, 21.31], [2.2, 11.59, 21.37], [4.74, 7.21, 21.37], [1.16, 1.67, 22.13], [5.02, 4.6, 22.13], [1.82, 4.35, 22.52], [4.36, 1.91, 22.52], [1.86, 8.14, 23.57], [5.07, 10.66, 23.57], [2.17, 10.78, 24.2], [4.81, 8.02, 24.2], [1.44, 0.92, 24.65], [4.75, 5.35, 24.65], [1.74, 5.89, 24.75], [4.45, 0.38, 24.75], [3.09, 3.13, 24.49], [0.59, 9.4, 26.83], [2.09, 10.5, 26.14], [4.89, 8.3, 26.14], [4.33, 2.16, 25.65], [1.86, 4.12, 25.65], [0.19, 3.14, 25.46], [3.49, 9.4, 26.91], [4.84, 6.79, 27.47], [2.13, 12.03, 27.46], [5.04, 11.97, 27.21], [1.94, 6.83, 27.2], [3.98, 1.87, 27.48], [2.24, 4.4, 27.47], [4.64, 4.19, 28.22], [1.58, 2.08, 28.23], [3.11, 3.13, 41.38], [4.66, 5.16, 40.49], [4.46, 1.11, 40.49], [3.73, 12.45, 40.06], [3.25, 6.35, 40.06], [4.74, 7.27, 39.12], [5.15, 11.54, 39.11], [4.56, 3.13, 39.02], [3.27, 5.25, 38.31], [2.96, 1.02, 38.32], [3.49, 9.4, 38.41], [5.14, 12.49, 37.5], [4.75, 6.32, 37.5], [6.23, 7.36, 36.69], [0.76, 11.45, 36.69], [0.21, 3.13, 36.67], [4.73, 5.22, 35.89], [4.4, 1.05, 35.89], [4.94, 9.4, 35.89], [2.92, 0.0, 35.1], [3.3, 6.27, 35.1], [4.78, 7.33, 34.3], [5.11, 11.49, 34.28], [4.56, 3.14, 34.26], [3.28, 5.19, 33.5], [2.95, 1.08, 33.5], [3.49, 9.4, 33.5], [4.37, 0.06, 32.68], [4.75, 6.26, 32.7], [0.47, 7.29, 31.87], [0.72, 11.52, 31.87], [0.21, 3.14, 31.75], [4.75, 5.29, 31.14], [4.38, 1.04, 31.08], [4.94, 9.29, 31.12], [2.88, 0.1, 30.12], [3.35, 6.17, 30.12], [4.82, 7.24, 29.41], [5.08, 11.37, 29.85], [3.49, 9.4, 28.72], [0.21, 3.13, 41.38], [1.76, 5.16, 40.49], [1.56, 1.11, 40.49], [0.83, 12.45, 40.06], [6.15, 6.35, 40.06], [1.84, 7.27, 39.12], [2.24, 11.54, 39.11], [1.66, 3.13, 39.02], [0.37, 5.25, 38.31], [5.86, 1.02, 38.32], [0.59, 9.4, 38.41], [2.24, 12.49, 37.5], [1.85, 6.32, 37.5], [3.32, 7.36, 36.69], [3.66, 11.45, 36.69], [3.11, 3.13, 36.67], [1.83, 5.22, 35.89], [1.5, 1.05, 35.89], [2.04, 9.4, 35.89], [0.02, 0.0, 35.1], [0.4, 6.27, 35.1], [1.88, 7.32, 34.28], [2.2, 11.48, 34.29], [1.66, 3.13, 34.26], [0.37, 5.19, 33.5], [5.85, 1.09, 33.5], [0.59, 9.4, 33.49], [1.47, 0.01, 32.7], [1.86, 6.21, 32.69], [3.3, 7.3, 31.86], [3.69, 11.5, 31.86], [3.11, 3.14, 31.75], [1.85, 5.24, 31.08], [1.48, 0.98, 31.14], [2.04, 9.51, 31.12], [0.01, 0.12, 30.14], [0.41, 6.15, 30.13], [1.9, 7.43, 29.84], [2.16, 11.56, 29.42], [0.59, 9.4, 28.68]], "relaxed_positions_A": [[4.8, 8.13, 6.62], [2.13, 10.67, 6.62], [5.46, 10.81, 6.94], [1.47, 7.99, 6.94], [4.39, 0.98, 7.58], [1.78, 5.28, 7.58], [4.56, 5.95, 7.79], [1.62, 0.32, 7.79], [5.99, 3.13, 8.02], [3.47, 9.4, 8.75], [5.12, 10.5, 8.85], [1.83, 8.3, 8.85], [1.49, 1.99, 8.83], [4.68, 4.27, 8.83], [3.09, 3.13, 8.87], [0.57, 9.4, 9.96], [1.91, 6.65, 9.89], [5.03, 12.15, 9.89], [2.2, 11.62, 10.09], [4.74, 7.18, 10.09], [1.23, 1.63, 10.81], [4.94, 4.63, 10.81], [1.79, 4.32, 11.14], [4.4, 1.94, 11.14], [1.84, 8.18, 12.2], [5.1, 10.62, 12.2], [2.5, 10.87, 12.59], [4.44, 7.93, 12.59], [1.46, 0.94, 13.35], [4.72, 5.32, 13.35], [1.68, 5.84, 13.41], [4.51, 0.43, 13.41], [3.09, 3.13, 13.45], [0.57, 9.4, 14.5], [2.21, 10.49, 14.51], [4.73, 8.31, 14.51], [4.35, 2.05, 14.55], [1.83, 4.22, 14.55], [5.99, 3.13, 14.56], [3.47, 9.4, 15.61], [4.89, 6.7, 15.65], [2.06, 12.1, 15.65], [5.1, 11.59, 15.71], [1.84, 7.21, 15.71], [4.06, 1.67, 16.47], [2.12, 4.6, 16.47], [4.72, 4.35, 16.86], [1.46, 1.91, 16.86], [4.74, 8.18, 17.87], [2.2, 10.62, 17.87], [5.4, 10.87, 18.26], [1.54, 7.93, 18.26], [4.36, 0.94, 19.02], [1.82, 5.32, 19.02], [4.58, 5.84, 19.08], [1.61, 0.43, 19.08], [5.99, 3.13, 19.12], [3.47, 9.4, 20.16], [5.11, 10.49, 20.17], [1.83, 8.31, 20.17], [1.45, 2.05, 20.22], [4.73, 4.22, 20.22], [3.09, 3.13, 20.23], [0.57, 9.4, 21.27], [1.98, 6.7, 21.31], [4.96, 12.1, 21.31], [2.2, 11.59, 21.37], [4.74, 7.21, 21.37], [1.16, 1.67, 22.13], [5.02, 4.6, 22.13], [1.82, 4.35, 22.52], [4.36, 1.91, 22.52], [1.86, 8.15, 23.58], [5.07, 10.65, 23.58], [2.18, 10.76, 24.09], [4.8, 8.04, 24.1], [1.45, 0.91, 24.66], [4.74, 5.35, 24.66], [1.79, 5.88, 24.74], [4.41, 0.39, 24.74], [3.1, 3.13, 24.53], [0.59, 9.4, 26.77], [2.09, 10.54, 26.07], [4.88, 8.26, 26.07], [4.35, 2.17, 25.69], [1.85, 4.1, 25.69], [0.19, 3.14, 25.38], [3.49, 9.4, 26.85], [4.85, 6.62, 27.14], [2.12, 12.19, 27.13], [5.06, 12.0, 27.17], [1.91, 6.8, 27.18], [4.07, 1.91, 27.55], [2.14, 4.35, 27.55], [4.64, 4.3, 28.22], [1.57, 1.97, 28.22], [3.11, 3.13, 41.54], [4.66, 5.16, 40.65], [4.46, 1.11, 40.65], [3.73, 12.45, 40.22], [3.24, 6.35, 40.21], [4.74, 7.27, 39.28], [5.14, 11.54, 39.27], [4.56, 3.13, 39.18], [3.26, 5.25, 38.47], [2.96, 1.02, 38.47], [3.49, 9.4, 38.57], [5.14, 12.49, 37.66], [4.74, 6.32, 37.66], [6.22, 7.36, 36.85], [0.76, 11.45, 36.85], [0.2, 3.13, 36.83], [4.72, 5.22, 36.05], [4.4, 1.05, 36.05], [4.94, 9.4, 36.04], [2.92, -0.0, 35.26], [3.3, 6.27, 35.26], [4.77, 7.31, 34.44], [5.11, 11.5, 34.43], [4.56, 3.13, 34.39], [3.28, 5.2, 33.64], [2.94, 1.07, 33.64], [3.49, 9.4, 33.65], [4.36, 0.05, 32.8], [4.75, 6.23, 32.81], [0.44, 7.3, 32.02], [0.73, 11.5, 32.02], [0.21, 3.13, 31.85], [4.75, 5.3, 31.22], [4.37, 0.98, 31.17], [4.93, 9.34, 31.28], [2.88, 0.02, 30.25], [3.34, 6.25, 30.25], [4.82, 7.4, 29.69], [5.07, 11.31, 29.86], [3.49, 9.4, 28.66], [0.21, 3.13, 41.54], [1.76, 5.16, 40.65], [1.56, 1.11, 40.65], [0.83, 12.45, 40.22], [6.15, 6.35, 40.21], [1.84, 7.27, 39.28], [2.24, 11.54, 39.27], [1.65, 3.13, 39.18], [0.36, 5.25, 38.47], [5.86, 1.02, 38.47], [0.59, 9.4, 38.57], [2.23, 12.49, 37.66], [1.84, 6.32, 37.66], [3.32, 7.36, 36.85], [3.66, 11.45, 36.85], [3.11, 3.13, 36.83], [1.82, 5.22, 36.05], [1.5, 1.05, 36.05], [2.04, 9.4, 36.04], [0.02, -0.0, 35.26], [0.4, 6.27, 35.26], [1.87, 7.31, 34.43], [2.2, 11.49, 34.44], [1.66, 3.14, 34.39], [0.37, 5.2, 33.64], [5.84, 1.07, 33.64], [0.59, 9.4, 33.65], [1.46, 0.04, 32.81], [1.85, 6.22, 32.8], [3.33, 7.31, 32.01], [3.65, 11.49, 32.01], [3.11, 3.13, 31.85], [1.85, 5.29, 31.17], [1.47, 0.97, 31.22], [2.04, 9.46, 31.28], [-0.01, 0.03, 30.26], [0.43, 6.24, 30.25], [1.91, 7.49, 29.86], [2.16, 11.4, 29.7], [0.59, 9.4, 28.61]], "largest_force_eV_per_A": 0.095}, "notes_on_the_results": {"warnings": ["The slab of Ba₂ZnO₃ carries a field, by which its levels are put 0.43 eV lower at the interface than in its middle. The values are less sure for that.", "Alone, the slab of Ba₂ZnO₃ has states deep in its gap, as a face that isn't fully reconstructed does. Its bare levels, the dipole and the work may therefore be far from a real surface's, and so may the line-up where the crystals hardly bond.", "Relaxation hadn't settled in the joined cell (0.10 eV/Å)."]}, "run_times": ["structure search with the learned potential PET-MAD and D3 (176 atoms): 275 s on 16 vCPUs (Intel Xeon).", "r²SCAN+rVV10 potentials and edges of a bulk crystal in our DFT code (24 atoms): 14 s on 16 vCPUs (AMD EPYC).", "HSE06 band edges of a bulk crystal in our DFT code (24 atoms): 9 s on 60 vCPUs (AMD EPYC).", "r²SCAN+rVV10 relaxation of a slab in our DFT code (176 atoms): 6,878 s on 16 vCPUs (AMD EPYC).", "r²SCAN+rVV10 relaxation of a slab in our DFT code, 2 runs (176 atoms): 4,912 to 5,763 s each on 16 vCPUs (AMD EPYC).", "r²SCAN+rVV10 single point of a slab in our DFT code (176 atoms): 2,686 s on 60 vCPUs (Intel Xeon).", "r²SCAN+rVV10 relaxation of a slab in our DFT code, 2 runs (80 to 96 atoms): 100 to 200 s each on 16 vCPUs (AMD EPYC).", "r²SCAN+rVV10 single point of a slab in our DFT code, 2 runs (80 to 96 atoms): 120 to 259 s each on 16 vCPUs (AMD EPYC)."]}